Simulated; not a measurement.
{"property": "segregation of a dopant, solute or vacancy to a planar fault", "host": "Ru", "host_structure": "hcp", "fault": "coherent twin boundary on (1 0 -1 1)", "guest": "Ge on a site of Ru", "series": ["Guests on sites of Ru at the coherent twin boundary on (1 0 -1 1) in hcp Ru"], "definition": "A segregation energy is that of the cell with the guest at a site, less that with it at the reference, 8.4 Å from the fault's middle. A negative one means that the fault binds the guest. The crystal is mirrored across the boundary.", "method": "r²SCAN, with plane waves and PAW, in a fixed periodic cell of 252 sites, in which the faults lie 19 Å apart and the guest 9.7 Å from its images. The learned potential PET-MAD, which knows no charge, relaxed 15 starts, with the guest or its neighbours pushed off each site. r²SCAN relaxed every atom, from each ideal site, keeping each start's symmetry. The plane waves faded out smoothly about a cutoff of 450 eV, with Gaussian smearing of 0.2 eV, and energies are taken to zero width. It was relaxed on 4×3×1 k-points, and its energy is on 7×6×1 (generalised). The DFT code's search for lower electronic states ran on each final structure, on the coarser mesh, and included magnetic ones. PBEsol and RPBE repeated the main sites as single points on r²SCAN's structures, at 360 and 360 eV. The structures were scaled by 0.996 for PBEsol and 1.011 for RPBE, which brings the pure host to that functional's own volume. There is no spin–orbit coupling, and no vibration or temperature. Neighbours are listed out to 3.22 Å, or to 1.22 times the nearest one's distance if that is more.", "known_errors": "These segregation energies haven't been checked against measurements. Wider or longer cells, or denser k-meshes, moved the energies of ten substitutional solutes in nonmagnetic elemental metals by 0.005 eV (5%) on average, and at most by 0.02. Larger cells weren't tried in compounds. A search with three times the starts and no symmetry changed one of 13 cases drawn at random, none of them an interstitial, by over 0.01 eV. That was Ni in TiN, by 0.06, which can leave its site in several directions. A metal's expansion is an estimate, corrected by the finer mesh's stress and a guessed stiffness, and can differ by 0.05 Å from its relaxed structure's.", "segregation_energy_on_the_tighter_site_in_the_fault's_middle_plane_eV": {"r2SCAN": -0.652, "PBEsol": -0.658, "RPBE": -0.597}, "agreement": "The methods agree on the sign. They span 0.061, or 10% of their mean size.", "sites": [{"height_ang": 0.0, "segregation_energy_eV": {"r2SCAN": -0.652, "PBEsol": -0.658, "RPBE": -0.597}, "r2SCAN": {"without_the_guest": {"neighbours_ang": "2 Ru at 2.526, 4 Ru at 2.610, 2 Ru at 2.617, 1 Ru at 2.623, 2 Ru at 2.704", "bader_charge_e": 0.0}, "neighbours_ang": "2 Ru at 2.540, 1 Ru at 2.619, 4 Ru at 2.629, 2 Ru at 2.669, 2 Ru at 2.706", "move_off_the_site_ang": 0.05, "bader_charge_e": 0.17, "segregation_on_the_coarser_mesh_eV": -0.685}}, {"height_ang": 0.0, "segregation_energy_eV": {"r2SCAN": 0.114, "PBEsol": 0.101, "RPBE": 0.085}, "r2SCAN": {"without_the_guest": {"neighbours_ang": "2 Ru at 2.617, 1 Ru at 2.623, 2 Ru at 2.704, 4 Ru at 2.726, 4 Ru at 2.886", "bader_charge_e": 0.0}, "neighbours_ang": "2 Ru at 2.607, 1 Ru at 2.629, 2 Ru at 2.727, 4 Ru at 2.761, 4 Ru at 2.930", "move_off_the_site_ang": 0.01, "bader_charge_e": 0.19, "segregation_on_the_coarser_mesh_eV": 0.075}}, {"height_ang": -1.89, "segregation_energy_eV": {"r2SCAN": -0.081}, "r2SCAN": {"without_the_guest": {"neighbours_ang": "3 Ru at 2.609, 1 Ru at 2.675, 2 Ru at 2.685, 2 Ru at 2.704, 2 Ru at 2.716, 2 Ru at 2.726", "bader_charge_e": -0.01}, "neighbours_ang": "1 Ru at 2.564, 2 Ru at 2.627, 3 Ru at 2.691, 2 Ru at 2.728, 2 Ru at 2.765, 2 Ru at 2.779", "move_off_the_site_ang": 0.07, "bader_charge_e": 0.18, "segregation_on_the_coarser_mesh_eV": -0.111}}, {"height_ang": -8.07, "segregation_energy_eV": {"r2SCAN": 0.018}, "r2SCAN": {"without_the_guest": {"neighbours_ang": "6 Ru at 2.642, 6 Ru at 2.705", "bader_charge_e": 0.0}, "neighbours_ang": "4 Ru at 2.666, 2 Ru at 2.671, 4 Ru at 2.726, 2 Ru at 2.733", "move_off_the_site_ang": 0.0, "bader_charge_e": 0.18, "segregation_on_the_coarser_mesh_eV": 0.013}}, {"height_ang": -8.41, "role": "the reference", "stands_at_eV": 0.0, "r2SCAN": {"without_the_guest": {"neighbours_ang": "6 Ru at 2.643, 4 Ru at 2.702, 2 Ru at 2.705", "bader_charge_e": 0.0}, "neighbours_ang": "5 Ru at 2.667, 1 Ru at 2.671, 2 Ru at 2.719, 2 Ru at 2.725, 2 Ru at 2.735", "move_off_the_site_ang": 0.01, "bader_charge_e": 0.18}}], "relaxation_volume_at_the_reference_from_the_cell's_pressure_r2SCAN_ang3": 1.0, "clean_fault_r2SCAN": {"energy_mJ_per_m2": 589, "expansion_along_the_normal_ang": 0.06, "volume_for_each_site_ang3": 13.55}, "perfect_crystal_r2SCAN": {"space_group": "P6_3/mmc (194)", "unstrained_cell_to_which_the_indices_refer": {"a_ang": 2.704, "b_ang": 2.704, "c_ang": 4.263, "alpha": 90.0, "beta": 90.0, "gamma": 120.0}, "bulk_modulus_at_fixed_shape_and_sites_GPa": 338}, "structures_r2SCAN": {"about": "The atoms are those nearest the guest, in Å from it, with z along the fault's normal.", "cell_ang": [[0.0, -9.727, 0.0], [9.465, 4.864, 0.0], [0.0, 0.0, 37.078]], "at_a_height_of_0.0_ang": ["Ge 0.000 0.000 0.000", "Ru 0.000 -1.162 -2.258", "Ru 0.000 -1.162 2.258", "Ru 0.000 2.619 0.000", "Ru 1.387 1.151 -1.914", "Ru 1.387 1.151 1.914", "Ru -1.387 1.151 -1.914", "Ru -1.387 1.151 1.914", "Ru 1.330 -2.314 0.000", "Ru -1.330 -2.314 0.000", "Ru 2.706 -0.055 0.000", "Ru -2.706 -0.055 0.000", "Ru 2.706 -1.146 -2.282", "Ru 2.706 -1.146 2.282", "Ru -2.706 -1.146 -2.282", "Ru -2.706 -1.146 2.282", "Ru -2.711 2.568 0.000", "Ru 2.711 2.568 0.000", "Ru 0.000 -3.713 -1.870", "Ru 0.000 -3.713 1.870", "Ru 1.351 -0.024 -4.293", "Ru 1.351 -0.024 4.293", "Ru -1.351 -0.024 -4.293", "Ru -1.351 -0.024 4.293", "Ru 0.000 2.232 -3.966", "Ru 0.000 2.232 3.966", "Ru -1.350 3.722 -2.270", "Ru -1.350 3.722 2.270", "Ru 1.350 3.722 -2.270", "Ru 1.350 3.722 2.270"], "at_the_reference": ["Ge 0.000 0.000 0.000", "Ru 1.353 2.271 0.350", "Ru -1.353 2.271 0.350", "Ru -1.353 -1.511 -1.732", "Ru 1.353 -1.511 -1.732", "Ru 0.000 -2.649 0.324", "Ru 0.000 1.148 2.412", "Ru -1.372 -1.123 2.062", "Ru 1.372 -1.123 2.062", "Ru 2.725 -0.001 0.007", "Ru -2.725 -0.001 0.007", "Ru 1.355 1.142 -2.084", "Ru -1.355 1.142 -2.084", "Ru -2.707 -2.616 0.339", "Ru 2.707 -2.616 0.339", "Ru 2.706 1.125 2.395", "Ru -2.706 1.125 2.395", "Ru 0.000 -0.367 -3.770", "Ru 0.000 3.379 -1.718", "Ru 0.000 -3.723 -2.052", "Ru 0.000 3.735 2.039", "Ru 1.352 -0.001 4.440", "Ru -1.352 -0.001 4.440", "Ru -1.352 -3.742 2.392", "Ru 1.352 -3.742 2.392", "Ru 4.057 2.252 0.340", "Ru -4.059 -1.491 -1.719", "Ru -4.057 2.252 0.340", "Ru 4.059 -1.491 -1.719", "Ru -2.705 -0.365 -3.770"]}, "run_times": ["r²SCAN relaxation of the perfect crystal, in the DFT code (2 atoms): 19 s on 8 vCPUs (AMD EPYC).", "a search of a boundary's structures on the learned potential PET-MAD (36 atoms): 39 s on 16 vCPUs (Intel Xeon).", "r²SCAN relaxation of a fault, with single points of it and of the perfect crystal, in the DFT code (36 atoms): 875 s on 16 vCPUs (AMD EPYC).", "a search of a guest's sites and forms on the learned potential PET-MAD (252 atoms): 95 s on 16 vCPUs (AMD EPYC).", "r²SCAN runs of the wide cell without a guest, in the DFT code, 2 runs (252 atoms): 1,008 to 3,319 s each on 16 vCPUs (AMD EPYC 9755, Intel Xeon).", "r²SCAN relaxation and single point of a guest at one site, in the DFT code, 5 runs (252 atoms): 2,205 to 7,892 s each on 32 vCPUs (AMD EPYC, Intel Xeon).", "PBEsol search for the perfect crystal's volume, in the DFT code (2 atoms): 7 s on 8 vCPUs (AMD EPYC).", "PBEsol single points on r²SCAN's structures, in the DFT code, 3 runs (252 atoms): 45 to 69 s each on one H100.", "RPBE search for the perfect crystal's volume, in the DFT code (2 atoms): 9 s on 8 vCPUs (AMD EPYC).", "RPBE single points on r²SCAN's structures, in the DFT code, 3 runs (252 atoms): 46 to 49 s each on one H100."]}